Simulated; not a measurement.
{"material": "Pnnm RuP₂(010) on P-3c1 Mg₄Ta₂O₉(0001)", "family": "junctions of semiconductors and insulators", "design": {"substrate": "Mg4Ta2O9", "film": "RuP2", "fit": 1}, "method": "One abrupt interface between two stoichiometric slabs in vacuum, at 0 K, with the film strained to the substrate. Indices are on the axes of each space group's standard setting. Each crystal was relaxed beforehand in r²SCAN+rVV10 in VASP. The learned potential PET-MAD ranked its faces and endings, and with D3 chose the arrangement, and but for magnetic metals and some other magnets set the film's thinning and inner displacements and each slab's far face, which DFT holds as they are. r²SCAN+rVV10 in our DFT code (PAW, 480 eV, dipole correction) relaxed up to 6 Å on each side of the interface, and the same atoms of each slab alone, for up to three pairs of endings. The values are those of the pair with the highest work of separation less the cost of its two cuts, which is the potential's less what the bare slabs gain in DFT. Band edges are those of the unstrained bulk crystals in HSE06, plus any spin–orbit shift from r²SCAN in VASP, lined up by the atoms' potentials in each slab's middle, and followed to the interface along any field there.", "check_against_measurements": {"summary": "The valence offsets were compared with published measurements on 103 pairs, whatever face was measured, and the conduction offsets on 40, many of them derived from measured gaps. They were 0.91 and 0.93 eV off (root mean square). Half of the valence offsets were within 0.38 eV, but 19 missed by over 1 eV, and the worst by 3.9 eV. Sorted afterwards, those with a face that is said to be made neutral by a partly filled plane, or with a warning of a field, did no better than predicting no change, and those with a gap of over 6 eV were about 1.2 eV off. The work and the dipole are unchecked. About a fifth of the library was added after this comparison: most of its magnets, ordered alloys and semimetals, every crystal of over 24 atoms, and those with Pr, Nd or a noble gas.", "properties": {"valence offset": {"bar": "missed, with a mean error in a change of 0.92 eV, against a bar of 0.35 and 1.76 for predicting no change", "least_change_taken_as_resolved": "0.95 eV"}, "conduction offset": {"bar": "missed, with a mean error in a change of 0.70 eV, against a bar of 0.35 and 1.42 for predicting no change", "least_change_taken_as_resolved": "0.95 eV"}}}, "warnings": ["Only those faces of Mg₄Ta₂O₉ that have small cells were tried, so it may have one of lower energy.", "Nothing tests how far the two crystals would react in time, or whether this interface could be grown. Other faces, endings or oxygen contents can give very different values."], "substrate": {"formula": "Mg4Ta2O9", "space_group": "P-3c1", "lattice_lengths_A": [5.135, 5.135, 13.96], "face": "(0001)", "cells_in_the_ending": 1, "outer_planes_before_relaxing": "Mg, O₃ at 1.0 Å, Ta at 1.8 Å, Mg at 2.4 Å", "on_the_relaxed_bare_face": "each element's outermost atom lies at a depth of 0.0 Å for Mg, 0.3 Å for O and 1.2 Å for Ta", "hse06_gap_eV": 5.89, "r2scan_rvv10_gap_without_spin_orbit_coupling_eV": 4.82, "spin_orbit_coupling_included": true, "bare_ionisation_energy_eV": 6.44, "bare_electron_affinity_eV": 0.55}, "film": {"formula": "RuP2", "space_group": "Pnnm", "lattice_lengths_A": [5.105, 5.891, 2.889], "face": "(010)", "cells_in_the_ending": 1, "outer_planes_before_relaxing": "P, Ru at 0.7 Å, P at 1.5 Å, P at 2.9 Å", "on_the_relaxed_bare_face": "each element's outermost atom lies at a depth of 0.0 Å for P and 0.9 Å for Ru", "note": "The lattice lengths are the unstrained crystal's, and the bare levels the strained film's.", "hse06_gap_eV": 1.05, "r2scan_rvv10_gap_without_spin_orbit_coupling_eV": 0.61, "spin_orbit_coupling_included": true, "bare_ionisation_energy_eV": 6.25, "bare_electron_affinity_eV": 5.2}, "fit": "3 cells of RuP₂(010) on 2 of Mg₄Ta₂O₉(0001), with [100] along [11-20], in 45.7 Å² and 162 atoms; the film is strained by +2.6% and +0.6% in the plane and −0.2% along its normal", "values": {"valence_offset_eV": 0.38, "conduction_offset_eV": -4.46, "work_of_separation_J_per_m2": 0.5, "shortest_distance_across_A": 2.73, "interface_dipole_eV": 0.19, "alignment": "straddling (type I), with the lower conduction edge in RuP₂ and the higher valence edge in RuP₂"}, "standard_errors": {}, "definitions": {"valence_offset_eV": "The film's valence edge less the substrate's.", "conduction_offset_eV": "The film's conduction edge less the substrate's.", "work_of_separation_J_per_m2": "The energy to part the interface into two relaxed slabs, with the film still strained.", "shortest_distance_across_A": "The shortest distance between an atom of the substrate and one of the film.", "interface_dipole_eV": "How far joining raises the film's levels against the substrate's, from where a common vacuum level puts them."}, "search": ["the learned potential PET-MAD, with D3's dispersion, relaxed 32 placings, and has a work of separation of 0.78 J/m² for this one", "Mg₄Ta₂O₉ ends, before relaxing and in one cell of its face, in Mg, O₃ at 1.0 Å, Ta at 1.8 Å, Mg at 2.4 Å", "RuP₂ ends, before relaxing and in one cell of its face, in P, Ru at 0.7 Å, P at 1.5 Å, P at 2.9 Å"], "other_endings": [], "bonding": "shortest distance across 2.73 Å (P–Mg, the film's atom first); contacts within 1.17 times their covalent radii and 0.7 Å of both atoms' shortest: P–Mg 2.2 per nm² at 2.73 Å", "structure": {"cell_A": [[5.135, 0.0, 0.0], [0.0, 8.895, 0.0], [0.0, 0.0, 57.6]], "symbols": "Mg O O O Ta Mg O O O Mg Ta O O O Mg Mg O O O Ta Mg O O O Mg Ta O O O Mg Mg O O O Ta Mg O O O Mg Ta O O O Mg Mg O O O Ta Mg O O O Mg Ta O O O Mg Mg O O O Ta Mg O O O Mg Ta O O O Mg Mg O O O Ta Mg O O O Mg Ta O O O Mg P Ru P P Ru P P Ru P P Ru P P Ru P P Ru P P Ru P P Ru P P Ru P P Ru P P Ru P P Ru P P Ru P P Ru P P Ru P P Ru P P Ru P P Ru P P Ru P P Ru P P Ru P P Ru P P Ru P P Ru P", "substrate_atoms": 90, "positions_from_the_learned_potential_A": [[5.13, 2.96, 6.88], [4.19, 1.39, 7.26], [1.68, 0.12, 7.26], [1.84, 2.93, 7.26], [5.13, 8.89, 8.09], [2.57, 1.48, 8.62], [3.32, 3.15, 9.58], [0.75, 1.3, 9.58], [3.64, 8.89, 9.58], [5.13, 2.96, 10.45], [0.0, 8.89, 11.07], [1.6, 3.02, 11.89], [4.28, 4.32, 11.89], [4.39, 1.55, 11.89], [2.57, 1.48, 12.85], [5.14, 2.96, 13.3], [0.97, 1.42, 14.25], [3.42, 0.13, 14.25], [3.32, 2.9, 14.25], [0.0, 0.0, 15.06], [2.57, 1.48, 15.73], [4.39, 1.29, 16.56], [1.82, 3.16, 16.56], [1.49, 0.0, 16.56], [5.14, 2.96, 17.39], [0.0, 0.0, 18.06], [3.54, 3.02, 18.87], [0.85, 4.32, 18.87], [0.75, 1.55, 18.87], [2.57, 1.48, 19.83], [5.14, 2.96, 20.28], [4.17, 1.42, 21.23], [1.72, 0.13, 21.23], [1.82, 2.9, 21.23], [0.0, 8.89, 22.08], [2.56, 1.49, 22.72], [3.35, 3.16, 23.54], [0.72, 1.31, 23.54], [3.63, 8.88, 23.54], [0.01, 2.97, 24.55], [5.1, 8.89, 25.06], [1.64, 3.05, 25.81], [4.27, 4.36, 25.89], [4.34, 1.49, 25.91], [2.49, 1.49, 26.48], [2.57, 7.41, 6.88], [1.62, 5.83, 7.26], [4.24, 4.57, 7.26], [4.4, 7.37, 7.26], [2.57, 4.44, 8.09], [5.13, 5.93, 8.62], [0.75, 7.6, 9.58], [3.31, 5.75, 9.58], [1.07, 4.44, 9.58], [2.57, 7.41, 10.45], [2.57, 4.45, 11.07], [4.17, 7.47, 11.89], [1.72, 8.77, 11.89], [1.82, 6.0, 11.89], [5.14, 5.93, 12.85], [2.57, 7.41, 13.3], [3.54, 5.87, 14.25], [0.85, 4.57, 14.25], [0.75, 7.34, 14.25], [2.57, 4.45, 15.06], [5.14, 5.93, 15.73], [1.82, 5.73, 16.56], [4.39, 7.61, 16.56], [4.05, 4.45, 16.56], [2.57, 7.41, 17.39], [2.57, 4.45, 18.06], [0.97, 7.47, 18.87], [3.42, 8.77, 18.87], [3.32, 6.0, 18.87], [5.14, 5.93, 19.83], [2.57, 7.41, 20.28], [1.6, 5.87, 21.23], [4.28, 4.57, 21.23], [4.39, 7.34, 21.23], [2.56, 4.45, 22.07], [0.0, 5.92, 22.71], [0.75, 7.61, 23.53], [3.31, 5.75, 23.53], [1.08, 4.43, 23.52], [2.56, 7.41, 24.52], [2.6, 4.46, 25.04], [4.23, 7.46, 25.88], [1.68, 8.79, 25.8], [1.83, 5.97, 25.8], [0.07, 5.92, 26.49], [3.68, 0.07, 50.72], [1.99, 1.54, 49.97], [0.26, 0.06, 49.32], [2.8, 1.54, 47.88], [4.51, 0.06, 47.11], [1.09, 1.55, 46.41], [3.67, 0.06, 44.93], [1.95, 1.54, 44.2], [0.22, 0.06, 43.46], [2.79, 1.54, 41.99], [4.52, 0.06, 41.26], [1.1, 1.55, 40.52], [3.67, 0.06, 39.05], [1.95, 1.54, 38.32], [0.22, 0.06, 37.58], [2.79, 1.54, 36.11], [4.52, 0.06, 35.38], [1.1, 1.55, 34.64], [3.66, 0.06, 33.17], [1.95, 1.54, 32.46], [0.23, 0.06, 31.7], [2.83, 1.54, 30.27], [4.58, 0.06, 29.61], [1.17, 1.55, 28.83], [3.68, 3.03, 50.72], [1.99, 4.5, 49.97], [0.26, 3.03, 49.32], [2.8, 4.51, 47.88], [4.51, 3.03, 47.11], [1.09, 4.51, 46.41], [3.67, 3.03, 44.93], [1.95, 4.51, 44.2], [0.22, 3.03, 43.46], [2.79, 4.51, 41.99], [4.52, 3.02, 41.26], [1.1, 4.51, 40.52], [3.67, 3.03, 39.05], [1.95, 4.51, 38.32], [0.22, 3.03, 37.58], [2.79, 4.51, 36.11], [4.52, 3.02, 35.38], [1.1, 4.51, 34.64], [3.67, 3.03, 33.17], [1.95, 4.51, 32.45], [0.23, 3.02, 31.7], [2.84, 4.51, 30.24], [4.58, 3.02, 29.61], [1.11, 4.5, 28.85], [3.68, 5.99, 50.72], [1.99, 7.47, 49.97], [0.26, 5.99, 49.32], [2.8, 7.47, 47.88], [4.51, 5.99, 47.11], [1.09, 7.48, 46.41], [3.67, 5.99, 44.93], [1.95, 7.47, 44.2], [0.22, 5.99, 43.46], [2.79, 7.47, 41.99], [4.52, 5.99, 41.26], [1.1, 7.47, 40.52], [3.67, 5.99, 39.05], [1.95, 7.47, 38.32], [0.22, 5.99, 37.58], [2.79, 7.47, 36.11], [4.52, 5.99, 35.38], [1.1, 7.47, 34.64], [3.66, 5.99, 33.17], [1.95, 7.47, 32.45], [0.23, 5.99, 31.71], [2.84, 7.47, 30.24], [4.58, 5.99, 29.61], [1.11, 7.49, 28.85]], "relaxed_positions_A": [[5.13, 2.96, 6.88], [4.19, 1.39, 7.26], [1.68, 0.12, 7.26], [1.84, 2.93, 7.26], [5.13, 8.89, 8.09], [2.57, 1.48, 8.62], [3.32, 3.15, 9.58], [0.75, 1.3, 9.58], [3.64, 8.89, 9.58], [5.13, 2.96, 10.45], [0.0, 8.89, 11.07], [1.6, 3.02, 11.89], [4.28, 4.32, 11.89], [4.39, 1.55, 11.89], [2.57, 1.48, 12.85], [5.14, 2.96, 13.3], [0.97, 1.42, 14.25], [3.42, 0.13, 14.25], [3.32, 2.9, 14.25], [0.0, 0.0, 15.06], [2.57, 1.48, 15.73], [4.39, 1.29, 16.56], [1.82, 3.16, 16.56], [1.49, 0.0, 16.56], [5.14, 2.96, 17.39], [0.0, 0.0, 18.06], [3.54, 3.02, 18.87], [0.85, 4.32, 18.87], [0.75, 1.55, 18.87], [2.57, 1.48, 19.83], [5.14, 2.96, 20.28], [4.17, 1.42, 21.23], [1.72, 0.13, 21.23], [1.82, 2.9, 21.23], [0.0, 8.89, 22.05], [2.56, 1.49, 22.7], [3.34, 3.15, 23.55], [0.73, 1.3, 23.56], [3.63, 8.9, 23.56], [0.02, 2.97, 24.53], [5.11, 8.9, 25.05], [1.63, 3.06, 25.82], [4.26, 4.32, 25.92], [4.37, 1.49, 25.96], [2.5, 1.48, 26.37], [2.57, 7.41, 6.88], [1.62, 5.83, 7.26], [4.24, 4.57, 7.26], [4.4, 7.37, 7.26], [2.57, 4.44, 8.09], [5.13, 5.93, 8.62], [0.75, 7.6, 9.58], [3.31, 5.75, 9.58], [1.07, 4.44, 9.58], [2.57, 7.41, 10.45], [2.57, 4.45, 11.07], [4.17, 7.47, 11.89], [1.72, 8.77, 11.89], [1.82, 6.0, 11.89], [5.14, 5.93, 12.85], [2.57, 7.41, 13.3], [3.54, 5.87, 14.25], [0.85, 4.57, 14.25], [0.75, 7.34, 14.25], [2.57, 4.45, 15.06], [5.14, 5.93, 15.73], [1.82, 5.73, 16.56], [4.39, 7.61, 16.56], [4.05, 4.45, 16.56], [2.57, 7.41, 17.39], [2.57, 4.45, 18.06], [0.97, 7.47, 18.87], [3.42, 8.77, 18.87], [3.32, 6.0, 18.87], [5.14, 5.93, 19.83], [2.57, 7.41, 20.28], [1.6, 5.87, 21.23], [4.28, 4.57, 21.23], [4.39, 7.34, 21.23], [2.57, 4.45, 22.04], [0.01, 5.93, 22.68], [0.73, 7.6, 23.55], [3.33, 5.75, 23.54], [1.08, 4.45, 23.54], [2.56, 7.41, 24.51], [2.61, 4.44, 25.02], [4.21, 7.49, 25.91], [1.67, 8.77, 25.82], [1.87, 5.97, 25.82], [0.06, 5.92, 26.28], [3.69, 0.06, 50.68], [2.0, 1.54, 49.92], [0.27, 0.06, 49.27], [2.81, 1.54, 47.83], [4.53, 0.06, 47.06], [1.1, 1.54, 46.36], [3.68, 0.06, 44.88], [1.96, 1.54, 44.15], [0.23, 0.06, 43.41], [2.8, 1.54, 41.94], [4.53, 0.05, 41.21], [1.11, 1.54, 40.47], [3.68, 0.06, 39.0], [1.96, 1.54, 38.27], [0.23, 0.06, 37.53], [2.8, 1.54, 36.06], [4.53, 0.05, 35.33], [1.11, 1.54, 34.59], [3.66, 0.05, 33.13], [1.96, 1.54, 32.41], [0.23, 0.06, 31.65], [2.82, 1.54, 30.21], [4.6, 0.05, 29.57], [1.17, 1.54, 28.75], [3.69, 3.03, 50.68], [2.0, 4.5, 49.92], [0.27, 3.02, 49.27], [2.81, 4.51, 47.83], [4.53, 3.02, 47.06], [1.1, 4.51, 46.36], [3.68, 3.02, 44.88], [1.96, 4.5, 44.15], [0.23, 3.02, 43.41], [2.8, 4.5, 41.94], [4.53, 3.02, 41.21], [1.11, 4.51, 40.47], [3.68, 3.02, 39.0], [1.96, 4.5, 38.27], [0.23, 3.02, 37.53], [2.8, 4.5, 36.06], [4.53, 3.02, 35.33], [1.11, 4.51, 34.59], [3.66, 3.02, 33.13], [1.95, 4.5, 32.4], [0.23, 3.02, 31.65], [2.8, 4.5, 30.18], [4.6, 3.03, 29.57], [1.1, 4.5, 28.73], [3.69, 5.99, 50.68], [2.0, 7.47, 49.92], [0.27, 5.99, 49.27], [2.81, 7.47, 47.83], [4.53, 5.99, 47.06], [1.1, 7.47, 46.36], [3.68, 5.99, 44.88], [1.96, 7.47, 44.15], [0.23, 5.99, 43.41], [2.8, 7.47, 41.94], [4.53, 5.98, 41.21], [1.11, 7.47, 40.47], [3.68, 5.99, 39.0], [1.96, 7.47, 38.27], [0.23, 5.99, 37.53], [2.8, 7.47, 36.06], [4.53, 5.98, 35.33], [1.11, 7.47, 34.59], [3.66, 5.99, 33.13], [1.95, 7.47, 32.4], [0.23, 5.98, 31.66], [2.8, 7.47, 30.18], [4.58, 5.99, 29.6], [1.1, 7.47, 28.73]], "largest_force_eV_per_A": 0.076}, "run_times": ["structure search with the learned potential PET-MAD and D3 (162 atoms): 203 s on 16 vCPUs (AMD EPYC).", "r²SCAN+rVV10 potentials and edges of a bulk crystal in our DFT code, 2 runs (6 to 30 atoms): 6 to 8 s each on 16 vCPUs (AMD EPYC).", "HSE06 band edges of a bulk crystal in our DFT code (30 atoms): 26 s on 60 vCPUs (AMD EPYC).", "HSE06 band edges of a bulk crystal in our DFT code (6 atoms): 5 s on 16 vCPUs (AMD EPYC).", "r²SCAN+rVV10 relaxation of a slab in our DFT code, 3 runs (72 to 162 atoms): 98 to 391 s each on 16 vCPUs (AMD EPYC).", "r²SCAN+rVV10 single point of a slab in our DFT code, 3 runs (72 to 162 atoms): 71 to 310 s each on 16 vCPUs (AMD EPYC)."]}